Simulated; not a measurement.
{"series": "Adsorption of HBr on the H-ended close-packed faces of group IV", "what_changes": "the crystal", "about": "These values are gathered from the members' own records, and the series may have further members that aren't given here. A pair of members is compared in the methods that have both. The methods disagree on it if two put it in opposite orders, each by more than any stated margin, and it's otherwise too close to tell if one is within that margin. Signs are counted likewise. A percentage is null where the mean size is within the margin. Agreement between methods doesn't show that they're right.", "quantities": [{"quantity": "adsorption energy, in eV", "methods_and_checks": ["Plane-wave PAW DFT, with one adsorbate in a periodic slab's cell. A learned potential proposed the poses, r²SCAN+rVV10 relaxed the best, and the other functionals took its lowest structure, which they relaxed again on metals and left as it was elsewhere, so another form may be lower in them. Each value is for the lowest structure found in which the adsorbate stays whole, counted from the clean slab and the free adsorbate, and is negative for binding. A member that reacted in every start, or in effect in its lowest structure, is missing. Reactions weren't searched for and no barrier was calculated, so a member with no remark on a lower product may be only metastable too. Members can also differ in their cell, as each one's coverage shows, and unlike surfaces in their slab's thickness and in how fully they're ended."], "members": [{"member": "diamond(111), with one H on each top C atom", "note": "1.1 per nm²; no bond to the surface; its class is unchecked against measurements", "r²SCAN+rVV10": -0.16, "rev-vdW-DF2": -0.14, "RPBE-D3": -0.17, "HSE06-D3": -0.19, "ωB97M-V": -0.16}, {"member": "4H-SiC(000-1), with one H on each top C atom", "note": "1.0 per nm²; no bond to the surface; its class is unchecked against measurements", "r²SCAN+rVV10": -0.18, "rev-vdW-DF2": -0.16, "RPBE-D3": -0.23, "HSE06-D3": -0.24, "ωB97M-V": -0.19}, {"member": "4H-SiC(0001), with one H on each top Si atom", "note": "1.0 per nm²; no bond to the surface; its class is unchecked against measurements", "r²SCAN+rVV10": -0.13, "rev-vdW-DF2": -0.13, "RPBE-D3": -0.15, "HSE06-D3": -0.2, "ωB97M-V": -0.14}, {"member": "Si(111), with one H on each top Si atom", "note": "0.9 per nm²; no bond to the surface; its class is unchecked against measurements", "r²SCAN+rVV10": -0.13, "rev-vdW-DF2": -0.14, "RPBE-D3": -0.15, "HSE06-D3": -0.2, "ωB97M-V": -0.13}, {"member": "Ge(111), with one H on each top Ge atom", "note": "0.8 per nm²; no bond to the surface; its class is unchecked against measurements", "r²SCAN+rVV10": -0.14, "rev-vdW-DF2": -0.15, "RPBE-D3": -0.17, "HSE06-D3": -0.22, "ωB97M-V": -0.13}], "agreement": {"margin": 0.05, "all methods": {"on_each_member's_sign": {"agree": 5, "disagree": 0}, "on_each_pair's_order": {"agree": 0, "disagree": 0, "too_close_to_tell": 10}}, "rev-vdW-DF2 against r²SCAN+rVV10": {"on_each_member's_sign": {"agree": 5, "disagree": 0}, "on_each_pair's_order": {"agree": 0, "disagree": 0, "too_close_to_tell": 10}, "mean_difference": 0.004, "mean_absolute_difference_as_percent_of_the_mean_size": 8.1, "mean_absolute_difference_in_changes_between_members_as_percent_of_their_mean_size": null}, "RPBE-D3 against r²SCAN+rVV10": {"on_each_member's_sign": {"agree": 5, "disagree": 0}, "on_each_pair's_order": {"agree": 0, "disagree": 0, "too_close_to_tell": 10}, "mean_difference": -0.026, "mean_absolute_difference_as_percent_of_the_mean_size": 17.6, "mean_absolute_difference_in_changes_between_members_as_percent_of_their_mean_size": null}, "HSE06-D3 against r²SCAN+rVV10": {"on_each_member's_sign": {"agree": 5, "disagree": 0}, "on_each_pair's_order": {"agree": 0, "disagree": 0, "too_close_to_tell": 10}, "mean_difference": -0.062, "mean_absolute_difference_as_percent_of_the_mean_size": 41.9, "mean_absolute_difference_in_changes_between_members_as_percent_of_their_mean_size": null}, "ωB97M-V against r²SCAN+rVV10": {"on_each_member's_sign": {"agree": 5, "disagree": 0}, "on_each_pair's_order": {"agree": 0, "disagree": 0, "too_close_to_tell": 10}, "mean_difference": -0.002, "mean_absolute_difference_as_percent_of_the_mean_size": 4.1, "mean_absolute_difference_in_changes_between_members_as_percent_of_their_mean_size": null}}}]}